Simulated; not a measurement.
{"property": "how strain changes a point defect's energies", "host": "bixbyite Y2O3", "formula": "Y2O3", "defect": "Mn on a site of Y", "symbol": "Mn_Y", "method": "Plane-wave PAW DFT in our DFT code, in a supercell of 160 sites with one k-point away from Γ, Gaussian smearing of 0.01 eV and no symmetry, at 0 K and without vibrations, dispersion or spin–orbit coupling. Each charge starts from its own lowest site, structure and spin, which a search of many sites, rebonded shapes and random moves had found in r²SCAN and HSE06, without strain. HSE06 relaxed the atoms to 0.005 eV/Å without strain, and to 0.01 at each strain of the series. DD-r²SCAN and r²SCAN each moved the atoms again, without strain. Each method has its own lattice and elastic constants, and its cutoff's middle is 510 eV in HSE06, 570 eV in DD-r²SCAN and 570 eV in r²SCAN. DD-r²SCAN is a dielectric-dependent global hybrid on r²SCAN, whose 26.7% of exact exchange is the inverse of r²SCAN's optical permittivity. Each relaxed cell was searched for lower electronic states, with an open shell's net spin held. A strained one starts from the unstrained structure and magnetic order, so another form may come lower under strain. Dipoles come from the stress less the perfect supercell's, averaged over the defect's own symmetry. Charged formation energies have Kumagai and Oba's correction, with r²SCAN's static permittivity and its slope in the strain. Their dipoles take the band edge's own slope, in place of the program's estimated offset.", "known_error": "Against measurements, and as a share of their mean size, HSE06 missed the volumes of 12 dopants in Si, Ge, GaAs and diamond by 20% on average, the pressure shifts of 16 levels in Si, Ge, GaAs and InP by 19%, and the traceless dipoles of 6 defects in Si and diamond by 26%, with every clear sign right. Most of those levels' shifts are largely the band's own. No other host was checked, and so no oxide or nitride.", "definitions": "Strain and stress are positive in tension. The conventional cell's a lies along x and its b in the plane of x and y, and tensors are listed as xx, yy, zz, yz, xz and xy. The elastic dipole is minus the formation energy's slope in the strain, with the atoms' chemical potentials fixed. The relaxation volume is that energy's slope in the pressure, where 1 Å³ is 6.24 meV/GPa. It's the crystal's change of volume at a fixed number of sites. An atom's listed neighbours are only its nearest, and may leave out bonds that are over about a tenth longer. A charged defect's values depend on where its electrons go, and have the Fermi level tied to the valence band's top unless they name the conduction band. Where a strain splits either edge, dipoles and slopes take its mean, while the series takes the highest valence state and the lowest conduction one. Under biaxial strain the crystal is a film on the named plane with a free face, and under uniaxial stress a bar along the named direction with free sides, both by linear elasticity. Slopes are for the printed orientation under each equivalent plane or direction. The series takes at each sign the one that lowers the energy most, as if the defect could turn. Each charge is oriented and turned by itself, so the difference of two charges' printed slopes needn't be a level's. The values hold only for the printed form and its copies under the host's symmetry. Any form on an unlike site or along an unlike bond wasn't strained, though it can lie close in energy and have slopes of the other sign.", "notes": ["By the search it can also take the charge +2, at which it wasn't strained.", "All the methods share a supercell and k-point that needn't have the host's symmetry. Where an unpaired electron has nearly equal orbitals to choose from, that can pick one or turn the dipole."], "host_crystal": {"space_group": "Ia-3", "a_b_c_Å": {"HSE06": [10.587, 10.587, 10.587], "DD-r²SCAN": [10.566, 10.566, 10.566], "r²SCAN": [10.609, 10.609, 10.609]}, "volume_per_atom_Å3": {"HSE06": 14.83, "DD-r²SCAN": 14.75, "r²SCAN": 14.93}, "bulk_modulus_GPa": {"HSE06": 149, "DD-r²SCAN": 156, "r²SCAN": 149}, "elastic_constants_in_HSE06_GPa": {"C11": 226, "C12": 110, "C44": 76}, "band_gap_eV": {"HSE06": 5.69, "DD-r²SCAN": 6.87, "r²SCAN": 4.67}, "gap_under_pressure_meV_per_GPa": {"HSE06": 28.9, "DD-r²SCAN": 29.2, "r²SCAN": 27.2}, "dipole_to_add_per_unit_charge_for_the_conduction_band_in_HSE06_eV": [4.3, 4.3, 4.3, 0.0, 0.0, 0.0]}, "states": [{"charge": 1, "net_spin_μB": 3, "structure_in_HSE06": {"point_group_within_0.04_Å": "-3", "in_words": "One Mn has 6 O at 1.99 Å, and lies on a site of Y, which in the perfect crystal has 6 neighbours at a mean 2.28 Å. The host's other largest moves are O by 0.32 Å, O by 0.32 Å, O by 0.32 Å and O by 0.31 Å. The largest moments, in μB, are 3.04 on Mn.", "nearest_atoms_Å": ["Mn 0.00 0.00 0.00", "O 1.26 1.30 0.82", "O 1.30 -0.82 -1.26", "O -1.26 -1.30 -0.82", "O 0.82 -1.26 1.30", "O -0.82 1.26 -1.30", "O -1.30 0.82 1.26"]}, "Bader_charges_and_volumes_in_HSE06": "Mn +2.04 e and 7.5 Å³; the perfect host's O -1.49 e and 16.2 Å³; the perfect host's Y +2.23 e and 12.8 Å³", "elastic_dipole_eV": {"HSE06": [-16.6, -16.6, -16.6, -1.3, -1.3, 1.3], "DD-r²SCAN": [-17.9, -17.9, -17.9, -1.3, -1.3, 1.3], "r²SCAN": [-16.7, -16.7, -16.7, -1.1, -1.1, 1.1]}, "relaxation_volume_Å3": {"HSE06": -17.9, "DD-r²SCAN": -18.4, "r²SCAN": -17.9}, "relaxation_volume_with_the_Fermi_level_at_the_conduction_band_Å3": {"HSE06": -13.3, "DD-r²SCAN": -13.7, "r²SCAN": -13.6}, "slopes_of_the_formation_energy": {"meV_per_%_of_biaxial_strain": {"(0 0 1), (0 1 0), (1 0 0)": {"HSE06": 170, "DD-r²SCAN": 179, "r²SCAN": 166}}, "meV_per_%_of_strain_under_uniaxial_stress": {"[1 1 0], [1 0 -1], [0 1 -1]": {"HSE06": 53, "DD-r²SCAN": 57, "r²SCAN": 53}, "[1 -1 0], [1 0 1], [0 1 1]": {"HSE06": 84, "DD-r²SCAN": 87, "r²SCAN": 80}}}}, {"charge": 0, "net_spin_μB": 4, "structure_in_HSE06": {"point_group_within_0.04_Å": "-1", "in_words": "One Mn has 4 O at 2.02 Å and 2 O at 2.37 Å, and lies on a site of Y, which in the perfect crystal has 6 neighbours at a mean 2.28 Å. The largest moments, in μB, are 3.78 on Mn.", "nearest_atoms_Å": ["Mn 0.00 0.00 0.00", "O 1.30 -0.85 -1.29", "O 0.87 -1.23 1.34", "O -0.87 1.23 -1.34", "O -1.30 0.85 1.29", "O 1.44 1.55 1.07", "O -1.44 -1.55 -1.07"]}, "Bader_charges_and_volumes_in_HSE06": "Mn +1.85 e and 9.1 Å³", "elastic_dipole_eV": {"HSE06": [-9.3, -12.8, -8.1, 0.9, 0.1, 4.3], "DD-r²SCAN": [-10.3, -13.7, -9.1, 0.9, 0.0, 4.2], "r²SCAN": [-9.6, -12.9, -8.4, 1.0, 0.0, 4.1]}, "relaxation_volume_Å3": {"HSE06": -10.8, "DD-r²SCAN": -11.3, "r²SCAN": -11.1}, "slopes_of_the_formation_energy": {"meV_per_%_of_biaxial_strain": {"(0 0 1)": {"HSE06": 142, "DD-r²SCAN": 149, "r²SCAN": 141}, "(0 1 0)": {"HSE06": 49, "DD-r²SCAN": 57, "r²SCAN": 50}, "(1 0 0)": {"HSE06": 118, "DD-r²SCAN": 126, "r²SCAN": 117}}, "meV_per_%_of_strain_under_uniaxial_stress": {"[1 1 0]": {"HSE06": 5, "DD-r²SCAN": 10, "r²SCAN": 8}, "[1 -1 0]": {"HSE06": 109, "DD-r²SCAN": 111, "r²SCAN": 105}, "[1 0 -1]": {"HSE06": 21, "DD-r²SCAN": 23, "r²SCAN": 20}, "[1 0 1]": {"HSE06": 19, "DD-r²SCAN": 23, "r²SCAN": 20}, "[0 1 -1]": {"HSE06": 58, "DD-r²SCAN": 62, "r²SCAN": 59}, "[0 1 1]": {"HSE06": 37, "DD-r²SCAN": 40, "r²SCAN": 35}}}}, {"charge": -1, "net_spin_μB": 5, "structure_in_HSE06": {"point_group_within_0.04_Å": "-3", "in_words": "One Mn has 6 O at 2.29 Å, and lies on a site of Y, which in the perfect crystal has 6 neighbours at a mean 2.28 Å. The largest moments, in μB, are 4.61 on Mn.", "nearest_atoms_Å": ["Mn 0.00 0.00 0.00", "O 1.39 1.50 1.04", "O 1.50 -1.04 -1.39", "O -1.39 -1.50 -1.04", "O 1.04 -1.39 1.50", "O -1.04 1.39 -1.50", "O -1.50 1.04 1.39"]}, "Bader_charges_and_volumes_in_HSE06": "Mn +1.52 e and 11.4 Å³", "elastic_dipole_eV": {"HSE06": [-2.4, -2.4, -2.4, -1.1, -1.1, 1.1], "DD-r²SCAN": [-2.8, -2.8, -2.8, -1.1, -1.1, 1.1], "r²SCAN": [-3.1, -3.1, -3.1, -1.1, -1.1, 1.1]}, "relaxation_volume_Å3": {"HSE06": -2.5, "DD-r²SCAN": -2.8, "r²SCAN": -3.3}, "relaxation_volume_with_the_Fermi_level_at_the_conduction_band_Å3": {"HSE06": -7.2, "DD-r²SCAN": -7.5, "r²SCAN": -7.7}, "slopes_of_the_formation_energy": {"meV_per_%_of_biaxial_strain": {"(0 0 1), (0 1 0), (1 0 0)": {"HSE06": 24, "DD-r²SCAN": 28, "r²SCAN": 31}}, "meV_per_%_of_strain_under_uniaxial_stress": {"[1 1 0], [1 0 -1], [0 1 -1]": {"HSE06": -3, "DD-r²SCAN": -2, "r²SCAN": 0}, "[1 -1 0], [1 0 1], [0 1 1]": {"HSE06": 22, "DD-r²SCAN": 24, "r²SCAN": 25}}}}], "levels": [{"transition": "(+1/0)", "above_the_valence_band_eV": {"HSE06": 1.96, "DD-r²SCAN": 2.46, "r²SCAN": 1.8}, "growth_of_its_distance_from_the_valence_band_meV_per_GPa": {"HSE06": 44, "DD-r²SCAN": 44, "r²SCAN": 43}, "growth_of_its_distance_from_the_conduction_band_meV_per_GPa": {"HSE06": -15, "DD-r²SCAN": -15, "r²SCAN": -16}}, {"transition": "(0/-1)", "above_the_valence_band_eV": {"HSE06": 2.75, "DD-r²SCAN": 3.29, "r²SCAN": 2.39}, "growth_of_its_distance_from_the_valence_band_meV_per_GPa": {"HSE06": 52, "DD-r²SCAN": 53, "r²SCAN": 49}, "growth_of_its_distance_from_the_conduction_band_meV_per_GPa": {"HSE06": -23, "DD-r²SCAN": -24, "r²SCAN": -21}}], "agreement_of_the_methods": "Each of the defect's volumes and slopes has 3 methods. Of the 23 that aren't close to zero, they agree on every sign, and their range is a median 8% of the largest size. They agree on the order of the charges' volumes. With r²SCAN in VASP at 600 eV, on the same lattice, elastic constants and k-points, the relaxation volume of the charge 0 is -11.4 Å³ against -11.1, which differs by 2% of the host's volume per atom. Its dipole's components change by up to 0.3 eV and its principal values by 0.3, of at most 15.7.", "series_in_HSE06": {"hydrostatic_pressure": {"volume_change_%": [-1.5, 0.0, 1.5], "pressure_GPa": [2.31, 0.0, -2.16], "band_gap_eV": [5.75, 5.685, 5.621], "charge_+1": {"change_in_formation_energy_meV": [-256, 0, 241], "the_same_at_the_conduction_band_meV": [-191, 0, 177], "mean_distance_from_Mn_to_its_6_nearest_O_Å": [1.976, 1.987, 1.997]}, "charge_0": {"change_in_formation_energy_meV": [-157, 0, 146], "mean_distance_from_Mn_to_its_4_nearest_O_Å": [2.009, 2.017, 2.024]}, "charge_-1": {"change_in_formation_energy_meV": [-39, 0, 33], "mean_distance_from_Mn_to_its_6_nearest_O_Å": [2.275, 2.292, 2.309]}, "(+1/0)_above_the_valence_band_eV": [2.059, 1.96, 1.865], "(0/-1)_above_the_valence_band_eV": [2.866, 2.747, 2.635]}, "biaxial_strain_on_(0 0 1)_unless_another_is_named": {"strain_%": [-2.0, -1.0, 0.0, 1.0, 2.0], "stress_GPa": [-4.82, -2.34, 0.0, 2.22, 4.31], "volume_change_per_unit_strain": 1.02, "band_gap_eV": [5.732, 5.714, 5.685, 5.617, 5.537], "rise_of_the_valence_top_beyond_its_mean_slope_meV": [33, 13, 0, 23, 56], "charge_+1": {"change_in_formation_energy_meV": [-317, -159, 0, 189, 381], "the_same_at_the_conduction_band_meV": [-271, -131, 0, 121, 233], "mean_distance_from_Mn_to_its_6_nearest_O_Å": [1.973, 1.979, 1.987, 1.995, 2.002]}, "charge_0": {"plane": ["(0 0 1)", "(0 0 1)", null, "(0 1 0)", "(0 1 0)"], "change_in_formation_energy_meV": [-292, -144, 0, 41, 66], "mean_distance_from_Mn_to_its_4_nearest_O_Å": [2.001, 2.008, 2.017, 2.014, 2.012]}, "charge_-1": {"change_in_formation_energy_meV": [-103, -43, 0, -4, -31], "mean_distance_from_Mn_to_its_6_nearest_O_Å": [2.271, 2.281, 2.292, 2.304, 2.318]}, "(+1/0)_above_the_valence_band_eV": [1.986, 1.976, 1.96, 1.812, 1.646], "(0/-1)_above_the_valence_band_eV": [2.936, 2.848, 2.747, 2.702, 2.65]}, "uniaxial_stress_along_[1 1 0]_unless_another_is_named": {"strain_%": [-1.0, 0.0, 1.0], "stress_GPa": [-1.86, 0.0, 1.8], "volume_change_per_unit_strain": 0.41, "band_gap_eV": [5.696, 5.685, 5.658], "rise_of_the_valence_top_beyond_its_mean_slope_meV": [5, 0, 8], "charge_+1": {"direction": ["[1 -1 0]", null, "[1 1 0]"], "change_in_formation_energy_meV": [-79, 0, 58], "the_same_at_the_conduction_band_meV": [-68, 0, 31], "mean_distance_from_Mn_to_its_6_nearest_O_Å": [1.984, 1.987, 1.99]}, "charge_0": {"direction": ["[1 -1 0]", null, "[1 1 0]"], "change_in_formation_energy_meV": [-110, 0, 2], "mean_distance_from_Mn_to_its_4_nearest_O_Å": [2.009, 2.017, 2.016]}, "charge_-1": {"direction": ["[1 -1 0]", null, "[1 1 0]"], "change_in_formation_energy_meV": [-31, 0, -13], "mean_distance_from_Mn_to_its_6_nearest_O_Å": [2.288, 2.292, 2.297]}, "(+1/0)_above_the_valence_band_eV": [1.929, 1.96, 1.904], "(0/-1)_above_the_valence_band_eV": [2.826, 2.747, 2.732]}}, "run_times": ["HSE06 relaxation and search for lower states of the perfect supercell, in our DFT code (160 atoms): 39 s on one H200.", "HSE06 relaxation and search for lower states, in our DFT code, 3 runs (160 atoms): 1,046 to 1,355 s each on 16 vCPUs (AMD EPYC).", "HSE06 relaxations and searches for lower states under strain of the perfect supercell, in our DFT code, 4 runs (160 atoms): 63 to 116 s each on one H200.", "HSE06 relaxations and searches for lower states under strain, in our DFT code, 3 runs (160 atoms): 238 to 256 s each on one H100.", "HSE06 relaxations and searches for lower states under strain of the perfect supercell, in our DFT code (160 atoms): 123 s on one H100.", "DD-r²SCAN relaxation and search for lower states of the perfect supercell, in our DFT code (160 atoms): 51 s on one H200.", "DD-r²SCAN relaxation and search for lower states, in our DFT code, 3 runs (160 atoms): 50 to 70 s each on one H100.", "r²SCAN relaxation and search for lower states of the perfect supercell, in our DFT code (160 atoms): 117 s on 16 vCPUs (AMD EPYC).", "r²SCAN relaxation and search for lower states, in our DFT code, 3 runs (160 atoms): 217 to 410 s each on 16 vCPUs (AMD EPYC, Intel Xeon)."]}